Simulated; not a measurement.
{"formula": "Ta7P4", "space_group": "C2/m", "property": "Bader charges", "method": {"name": "r²SCAN, with Bader's analysis of the density", "program": "our DFT code", "known_error": "In our tests on over 100 crystals, our DFT code's and VASP's mean charges of an element differed by 0.01 e in the median, and by about 0.3 e at most, in perchlorates, where our DFT code's match a calculation with all the electrons."}, "notes": ["Sites are numbered by element in the order of the structure's list, and are given only where an element's atoms differ by 0.05 e or more.", "A Bader charge is not an oxidation state: in a salt it's usually smaller, and in an alloy it also counts how the atoms share the space.", "Our own script averages the atoms' charges, and gives any maximum of the density on a bond between two like atoms of a non-metal or metalloid to those atoms.", "Electrons between the atoms, as in an electride, count as an atom's unless the density has a maximum there.", "The values leave out spin–orbit coupling."], "values": {"mean_charges_e": {"Ta": 0.94, "P": -1.65}, "charges_of_unlike_sites_e": {"Ta1": 0.8, "Ta2": 0.73, "Ta3": 1.05, "Ta4": 1.03, "Ta5": 0.72, "Ta6": 1.06, "Ta7": 0.99, "Ta8": 0.97, "P1": -1.54, "P2": -1.73, "P3": -1.6, "P4": -1.71}, "mean_basin_volumes_Å3": {"Ta": 14.6, "P": 17.1}}, "structure": {"cell": {"a": 14.954, "b": 3.416, "c": 13.83, "beta": 104.74}, "sites": [["Ta", "2a", 0, 0, 0], ["Ta", "2d", 0, 0.5, 0.5], ["Ta", "4i", 0.0042, 0, 0.6672], ["Ta", "4i", 0.1751, 0, 0.5387], ["Ta", "4i", 0.1953, 0, 0.3131], ["Ta", "4i", 0.2109, 0, 0.8037], ["Ta", "4i", 0.3365, 0, 0.0265], ["Ta", "4i", 0.4316, 0, 0.8263], ["P", "4i", 0.0647, 0, 0.8504], ["P", "4i", 0.1724, 0, 0.1132], ["P", "4i", 0.3688, 0, 0.3341], ["P", "4i", 0.3748, 0, 0.6019]], "relaxed_in": "r²SCAN", "starting_structure": "a guess, made by putting other elements into another crystal's structure, and relaxing or resizing it with learned potentials"}, "ground_state": {"method": "r²SCAN", "program": "our DFT code", "energy_above_hull_meV_per_atom": 33, "magnetic_order": "none"}, "run_times": {"this_property": ["Our DFT code, r²SCAN single point with Bader charges (22 atoms, 324 k-points): 69 s on 16 vCPUs (Intel Xeon)."]}}